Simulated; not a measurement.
{"formula": "TiV2S4", "space_group": "C2/m", "property": "altermagnetism and spin splitting", "method": {"name": "r²SCAN", "program": "dft", "known_error": "Its classing of a given order agreed with a second analysis for all 137 antiferromagnets in our tests, so it is as sure as the calculated order and structure."}, "notes": ["These values belong to the calculated collinear order, which may well not be the real one, and another order would have others.", "In the calculated order, spins are opposed in all of the V–V pairs at 3.26 Å and in none at 3.51 Å. The real crystal's pattern can be another.", "The remaining notes are on the crystal's structure and ground state.", "Without a U, r²SCAN can turn an insulating sulfide or selenide with moments into a metal, as r²SCAN did GaV₄S₈ in our tests, though most such metals had no gap in HSE06 either.", "r²SCAN can give a metal moments that are too large, or that the real one lacks, and can choose the wrong order."], "values": {"is_altermagnet": false, "largest_spin_moment_within_a_sphere_μB": 1.92}, "structure": {"cell": {"a": 12.833, "b": 3.506, "c": 6.031, "beta": 118.18}, "sites": [["Ti", "2a", 0, 0, 0], ["V", "4i", 0.2577, 0, 0.2804], ["S", "4i", 0.1204, 0, 0.4514], ["S", "4i", 0.3702, 0, 0.0314]], "relaxed_in": "r²SCAN", "starting_structure": "a guess, made by putting other elements into another crystal's structure, and relaxing or resizing it with learned potentials"}, "ground_state": {"method": "r²SCAN", "program": "dft", "energy_above_hull_meV_per_atom": 33, "magnetic_order": "antiferromagnetic"}, "notes_on_the_results": {"notes": ["It isn't an altermagnet, since an inversion takes one spin's atoms to the other's, which makes the two spins' bands the same at every k-point. None of the orders that were searched is one."]}}